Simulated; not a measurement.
{"formula": "RbGdCl4", "space_group": "P-1", "property": "magnetic ground state among collinear orders", "method": {"name": "r²SCAN+rVV10", "program": "dft", "known_error": "On compounds whose moments are Gd's in our tests, it told rightly whether a magnet has a net moment or is an antiferromagnet in 74 of 88, and gave a net moment to 14 of the 68 antiferromagnets. Its competing phases and elements may have used any of our builds. Put on one zero, their energies agreed within 0.13 meV per atom in nine of ten, but about one magnetic run in fifty ended in another state."}, "notes": ["The moments are spins alone, and a site's is that within a sphere whose radius is about 0.4 of its atom's shortest bond.", "The gap of a halide in r²SCAN+rVV10 is typically 25 to 35% too narrow, by our tests."], "caution": "Some of these results are doubtful; see the notes after them.", "values": {"magnetic_order": "antiferromagnetic", "kind_of_order_is_decided_in_this_method": false, "net_moment_μB_per_formula_unit": 0.0, "site_moments_μB": {"Gd": [6.95, -6.95]}, "list_of_orders": [{"order": "the ground state's order (spins opposed in all of the Gd–Gd pairs at 4.19 Å, none at 4.42 Å, none at 4.49 Å and none at 7.98 Å)", "energy_meV_per_magnetic_atom": -0.4}, {"order": "spins opposed in all of the Gd–Gd pairs at 4.19 Å, none at 4.42 Å, none at 4.49 Å and all at 7.98 Å", "energy_meV_per_magnetic_atom": -0.4}, {"order": "spins opposed in all of the Gd–Gd pairs at 4.19 Å, all at 4.42 Å, none at 4.49 Å and all at 7.98 Å", "energy_meV_per_magnetic_atom": -0.3}, {"order": "spins opposed in all of the Gd–Gd pairs at 4.19 Å, all at 4.42 Å, none at 4.49 Å and none at 7.98 Å", "energy_meV_per_magnetic_atom": -0.3}, {"order": "parallel spins", "energy_meV_per_magnetic_atom": 0}]}, "structure": {"cell": {"a": 6.428, "b": 6.761, "c": 7.977, "alpha": 90, "beta": 93.94, "gamma": 99.49}, "sites": [["Rb", "2i", 0.2293, 0.2792, 0.0426], ["Gd", "2i", 0.1977, 0.795, 0.4437], ["Cl", "2i", 0.0905, -0.0012, 0.713], ["Cl", "2i", 0.1104, 0.5093, 0.6896], ["Cl", "2i", 0.3245, 0.7668, 0.1356], ["Cl", "2i", 0.4126, 0.2045, 0.418]], "relaxed_in": "r²SCAN+rVV10", "starting_structure": "a guess, made by putting other elements into another crystal's structure, and relaxing or resizing it with learned potentials"}, "ground_state": {"method": "r²SCAN+rVV10", "program": "dft", "energy_above_hull_meV_per_atom": 17}, "notes_on_the_results": {"notes": ["By their coarse meshes of k-points, the list's energies can be several meV off.", "The lowest orders that were compared lie within 1 meV per magnetic atom of each other, so in this method the crystal would order only below about 10 K, if at all, unless other pairs of spins couple more strongly.", "Learned potentials relaxed some other structures of this formula and put them higher, and DFT didn't calculate them, so one may still be lower.", "The magnetic order is undecided, since the lowest states are too close to rank with confidence. One of them has a net moment of 7.0 μB per formula unit, and the values are for another. Spins are opposed in all of the Gd–Gd pairs at 4.19 Å and in none at 4.42 Å. The spins form alternating (−1 1 2) layers, 3.2 Å apart.", "This is the lowest state found from 21 collinear starts. The list's distances and energies, per Gd, are from rougher runs with fewer k-points, on the structure relaxed from parallel spins. With the full k-points, and relaxed only where that promised a gain, this state lies 0.4 meV per Gd below parallel spins. Relaxing this order promised next to no gain, so its structure is the one to which the parallel start relaxed. In the rougher runs, an opposed order at −0.1 meV per Gd has a gap in r²SCAN+rVV10 that is 0.06 eV wider than parallel spins'. The list leaves out further states, from −0.1 up."]}}